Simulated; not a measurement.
{"property": "ideal tensile strength", "host": "BAs", "host_structure": "zinc-blende", "load": "tension along [2 2 1]", "series": ["Ideal strengths of zinc-blende BAs", "The ideal strength of zinc-blende crystals in tension along [2 2 1]"], "definition": "The crystal is stretched along [2 2 1], which is z, with its atoms and the other five stresses relaxed. The x axis is along [1 -1 0]. The ideal strength is the first peak of the true stress against the engineering strain, along a path that keeps the cell's periodicity and the symmetry that the load leaves. It is an upper bound for a crystal with no defects, and real ones usually fail far below it.", "method": "r²SCAN, PBEsol and RPBE each relaxed the crystal and followed its own path, in VASP 6.6.1 (a patched build), in a cell of 2 atoms with 10,648 k-points and Gaussian smearing of 0.1 eV. All values are from plane waves to 600 eV and the PAW datasets B_GW and As_d. Stresses were corrected for the basis's Pulay stress. An optimiser of ours relaxed whatever the load's symmetry leaves free, until what was left should change the stress by about 1% or 0.02 GPa, though a point, even the peak, can be some 6% high where the crystal is about to give way. The highest point was then nudged, within that symmetry, and relaxed again more tightly. A fall of under 2% or 0.03 GPa isn't counted as a peak. The peak is the highest calculated point, so its strain can be off by half a step, and its stress can be about 2% low. HSE06 is a single point at r²SCAN's peak, on 216 k-points. Its stress is the slope of its energy along that path, with r²SCAN's change to the finer mesh added, so it only estimates its own peak. The runs had no spin, and at the highest stress a start from parallel moments found no lower state. r²SCAN's path was tested near its highest stress, and further back if it was unstable there. The test took the phonons by finite displacements (Phonopy), at the 16 wavevectors of a supercell of 32 atoms with 108 k-points, and long waves in every direction from the elastic constants under that stress. It misses instabilities at other wavevectors, and any that has healed by that strain. Wavevectors are in the conventional cell's reciprocal vectors. Gaps are those on the k-mesh. There is no spin–orbit coupling, zero-point motion or temperature.", "known_errors": "On the cases calculated so far, the main method missed its check against published measurements, most of them taken from abstracts or at second hand: the limit in tension should be at least the strength of the best whiskers, nanowires and sheets, and was 2.4 times that at the median of 31 axes. But it was over 10% below in 5, mostly fcc metals along [1 1 0], whose measurements are themselves doubtful. Over all, the order was right in 84% of the pairs whose measurements differ by over 30%. In a sample of cases, a finer k-mesh with less smearing moved most peaks by under 1%, but several metals' by up to 7%. Where a curve pauses, the mesh can also decide whether that pause counts as the first peak, and so change the value severalfold. Single points in a second code, our DFT code, on the same structures gave most peak stresses within 2%, and all over 1 GPa within 6%. Where PBEsol's peak was estimated in the same way as HSE06's, as a test, it missed that functional's own by 1% at the median, but by over 10% in a few cases.", "peak_stress_GPa": {"r2SCAN": 29.0, "PBEsol": 30.1, "RPBE": 25.6, "HSE06": 31.4}, "agreement": "The methods span 5.8 GPa, or 20% of their mean size.", "strain_at_the_peak_percent": {"r2SCAN": 15.0, "PBEsol": 17.5, "RPBE": 15.0}, "how_the_path_ends": {"r2SCAN, PBEsol and RPBE": "The stress passes through a smooth peak."}, "earlier_instability": "In r²SCAN no tested phonon or long wave is clearly unstable at a strain of 15.0%, where the stress is 100% of its highest.", "peak_stress_over_modulus_under_this_load_r2SCAN": 0.088, "unstrained_crystal": {"space_group": "F-43m (216)", "conventional_cell_to_which_the_indices_refer": {"r2SCAN": {"a_ang": 4.786}, "PBEsol": {"a_ang": 4.767}, "RPBE": {"a_ang": 4.839}}, "modulus_under_this_load_from_the_elastic_constants_r2SCAN_GPa": 331, "the_same_from_a_parabola_through_the_path's_first_three_points_r2SCAN_GPa": 331, "structure_r2SCAN": {"cell_ang": [[-1.692, -1.692, 2.393], [1.692, -1.692, 2.393], [0.0, 1.128, 3.191]], "atoms_ang": ["B 0.000 0.000 0.000", "As 0.000 -0.564 1.994"]}}, "path_r2SCAN": {"columns": ["strain_percent", "stress_GPa", "energy_meV_per_atom", "volume_change_percent", "strain_along_x_percent", "strain_along_y_percent", "the_B–As_bond_that_stretches_most_ang", "gap_eV"], "rows": ["0.0 | 0.0 | 0.0 | 0.0 | 0.0 | 0.0 | 2.072 | 1.37", "1.0 | 3.22 | 1.4 | 0.8 | 0.0 | -0.2 | 2.087 | 1.28", "2.5 | 7.72 | 8.5 | 2.0 | -0.1 | -0.4 | 2.11 | 1.14", "5.0 | 14.3 | 32.1 | 4.0 | -0.2 | -0.8 | 2.15 | 0.86", "7.5 | 19.8 | 68.4 | 6.1 | -0.2 | -1.1 | 2.195 | 0.57", "10.0 | 24.1 | 114.8 | 8.1 | -0.3 | -1.4 | 2.245 | 0.34", "12.5 | 27.3 | 168.9 | 10.2 | -0.3 | -1.8 | 2.301 | 0.17", "15.0 | 29.0 | 228.0 | 12.3 | -0.3 | -2.0 | 2.369 | 0.12", "17.5 | 28.6 | 288.4 | 14.6 | -0.3 | -2.2 | 2.457 | 0.25", "20.0 | 24.1 | 344.1 | 16.9 | -0.4 | -2.2 | 2.586 | 0.45"]}, "tests_of_stability_r2SCAN": {"columns": ["strain_percent", "lowest_phonon", "stiffness_of_the_softest_long_wave_GPa"], "rows": ["15.0 | 4.17 THz at q = (0.5, 0.5, 0) | 29.6"]}, "path_PBEsol_strain_percent_and_stress_GPa": "0.0 0.01; 1.0 3.13; 2.5 7.53; 5.0 14.0; 7.5 19.5; 10.0 24.0; 12.5 27.3; 15.0 29.5; 17.5 30.1; 18.8 29.6; 20.0 28.1", "path_RPBE_strain_percent_and_stress_GPa": "0.0 -0.01; 1.0 2.9; 2.5 6.94; 5.0 12.8; 7.5 17.7; 10.0 21.5; 12.5 24.3; 15.0 25.6; 17.5 24.8", "at_the_highest_stress_r2SCAN": {"space_group": "Cm (8)", "stresses_xx_yy_zz_yz_xz_xy_GPa_tension_positive": [0.0, 0.02, 29.0, 0.03, 0.0, 0.0], "bonds_in_the_cell_with_their_lengths_unstrained_and_here_ang": ["1 B–As: 2.07 to 2.37", "1 B–As: 2.07 to 2.14", "2 B–As: 2.07 to 2.07"], "structure": {"cell_ang": [[-1.687, -1.658, 2.723], [1.687, -1.658, 2.723], [0.0, 1.106, 3.688]], "atoms_ang": ["B 0.000 -0.011 -0.013", "As 0.000 -0.541 2.297"]}}, "gaps_there_on_HSE06's_mesh_eV": {"HSE06": 0.58, "r2SCAN": 0.12}, "run_times": ["r²SCAN relaxation of the crystal, in VASP (2 atoms): 215 s on 16 vCPUs (AMD EPYC).", "r²SCAN relaxations along the path, in VASP, 3 runs (2 atoms): 1,249 to 1,337 s each on 16 vCPUs (AMD EPYC, Intel Xeon).", "r²SCAN single point at the peak, and a trial of moments, in VASP (2 atoms): 575 s on 16 vCPUs (AMD EPYC).", "HSE06 single point at the peak, in VASP (2 atoms): 266 s on 32 vCPUs (AMD EPYC).", "r²SCAN single point at the peak, in VASP (2 atoms): 17 s on 16 vCPUs (AMD EPYC).", "r²SCAN phonons and stiffness of the unstrained crystal, in VASP (32 atoms): 1,911 s on 32 vCPUs (AMD EPYC).", "r²SCAN phonons and stiffness of the strained crystal, in VASP (32 atoms): 5,363 s on 32 vCPUs (AMD EPYC).", "PBEsol relaxation of the crystal, in VASP (2 atoms): 19 s on 16 vCPUs (Intel Xeon).", "PBEsol relaxations along the path, in VASP (2 atoms): 1,053 s on 16 vCPUs (AMD EPYC).", "RPBE relaxation of the crystal, in VASP (2 atoms): 25 s on 16 vCPUs (AMD EPYC).", "RPBE relaxations along the path, in VASP, 2 runs (2 atoms): 339 to 1,257 s each on 16 vCPUs (AMD EPYC)."]}